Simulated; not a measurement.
{"property": "local vibrational modes of a defect", "host": "monoclinic ZrO₂", "formula": "ZrO2", "defect": "Ga on a site of Zr paired with N on a site of O", "symbol": "Ga_Zr–N_O", "charge": "+3", "space_group_of_the_host": "P2_1/c", "series": ["Local modes of N on a site of O paired with another defect, in monoclinic ZrO₂", "Local modes of Ga_Zr–N_O in monoclinic ZrO₂, by charge", "Local modes of Ga_Zr–N_O(+3) across hosts"], "method": "Every value is calculated by DFT, and not measured, in the plane-wave PAW program VASP 6.6.1, and is in the meta-GGA r²SCAN unless it's under another method's name. The cell has 72 sites, on the lattice of r²SCAN in our DFT code, with one mean-value k-point, a cutoff of 500 eV and the PAW files Ga_d_GW, N_GW_new, O_GW_new and Zr_sv_GW. Its charge has a uniform background, and its forces no correction for that. Each run began with a rough one in PBEsol, from neutral atoms, whose mismatch in charge can set off a BRMIX warning there. The form and spin that it starts from were the lowest at this charge in HSE06, in a search of many sites, shapes and spins in our DFT code, on an earlier build, in which this charge is stable for some Fermi levels. That leaves out states whose carrier spreads into the host's bands. Such a search misses a lower form in about 4% of cases. r²SCAN relaxed that start, and moved the light atom (N#1) by ±0.02 Å along three axes. The other force constants began as the perfect supercell's in r²SCAN, with guessed springs for new bonds. Those that a local mode needs were then calculated, by further moves along it, until at least 95% of it lay along calculated moves. That analysis is by our own code. To compare methods, the screened hybrid HSE06 and the GGAs PBEsol and RPBE were each set to relax the defect in that cell, and to move it there along the highest of those modes, up to three (only the highest of a degenerate set), allowing for a small change in their shape. All keep that one lattice. Each method's own would change its values. There is no dispersion term, spin–orbit coupling, temperature or zero-point expansion of the lattice.", "lab_check": "For modes of heavier atoms, r²SCAN passed a check against 45 measured lines in semiconductors, with none in an oxide. It found no mode for one. Its harmonic values of the rest were 2.0% off on average and 9% at worst, and its changes between defects in one host were 8% off, with the right sign in 269 of the 270 that were over 3%. HSE06 was about 2% off, and PBEsol and RPBE 3 to 4% too low. Over both H and heavier atoms, 45 isotope shifts were 4.6% off. Most of the measured lines were read in abstracts, reviews and tables, and no mode in a gap of the host's bands was among them.", "known_error": "In 95 defects in oxides, nitrides and other crystals with wide gaps, a cell of about twice this size changed local modes by 0.5% on average and 2.6% at most, but for one that relaxed otherwise. A 2×2×2 k-mesh changed those of about 120 defects by 0.2% on average and 3% at most. Harder PAW files at 950 eV changed 115 defects' modes by 0.5% on average and 7% at most. Moving every atom changed three defects' by at most 0.2%. A mode near a band's edge can count as local in one cell and not in another, and one can be missed if it's weakly localised, above all in a gap, or if it lies mostly on a displaced neighbour. Under 1,000 cm⁻¹ HSE06's values, which come from its forces, are now and then rough. ", "definitions": "A local mode here lies outside the perfect crystal's phonon bands (over 1% above their top, or in a gap and 2.5% clear of them), and has at least 30% of its kinetic energy on the light atoms and their neighbours. The defect's other atoms may have modes of their own, which are given apart, and only where they were calculated and lie over 2% above the bands. The point group is that of the atoms within about 3 Å of the defect, to 0.05 Å. Modes that it makes degenerate are given as one, at their mean, since the cell's shape and its k-points can split them, and can lower the point group too. Wavenumbers are harmonic unless they're called anharmonic, and are for each element's commonest isotope. Whether a mode shows in infrared absorption or Raman scattering isn't calculated. A light atom's force constants and own wavenumbers are with every other atom held, along its three principal axes, and aren't lines of a spectrum. Its quartiles are those of the wavenumbers among which its kinetic energy along that axis is shared once all atoms move. Inside the host's bands these are rough, since they rest mostly on the perfect crystal's force constants, and are no sharp lines. A small v is a vacancy.", "structure_in_r²SCAN": {"shape": "One Ga lies 0.82 Å from a 7-fold site of Zr, with 4 O at 1.87 to 1.97 Å and 1 N at 1.94 Å. One N lies between the sites, with 2 O at 1.30 to 1.36 Å, 1 Ga at 1.94 Å and 1 Zr at 2.77 Å. A 3-fold site of O is empty, 2.71 Å from the Ga and 1.75 Å from the N. Those two atoms are 1.94 Å apart.", "point_group": "C1", "atoms_Å": {"N#1": "0.000 0.000 0.000", "O#2": "-0.365 -0.898 0.865", "O#3": "-0.071 -0.423 -1.290", "Ga#4": "1.769 0.668 0.411", "Zr#5": "-1.639 0.897 -2.041"}, "largest_force_left_eV/Å": 0.008}, "electrons_in_r²SCAN": {"net_spin_μB": 1, "moments_in_the_atoms'_spheres_μB": {"N#1": 0.41, "O#2": 0.21, "O#3": 0.1}, "least_gap_within_one_spin_at_the_k_point_eV": 2.0, "energies_of_other_net_spins_above_it_unrelaxed_eV": {"3 μB": 4.5}}, "top_of_the_host's_phonon_bands_in_r²SCAN": "806 cm⁻¹, from the force constants of a perfect cell of 144 sites. Those lack the long-range field of the longest longitudinal optical waves, which may lie higher, or in a gap. Without that field a gap among the optical bands can also close, and a mode in it then isn't listed.", "local_modes": [{"r²SCAN_wavenumber_cm⁻¹": 1245, "degeneracy": 1, "lies": "54% above the host's phonon bands", "motion": "It mainly stretches O#2–N#1.", "shares_of_its_kinetic_energy": {"N#1": 0.56, "O#2": 0.39, "O#3": 0.05}, "moves_for_a_longest_of_1": {"N#1": "0.47 0.86 -0.21", "O#2": "-0.30 -0.60 0.42", "O#3": "-0.04 -0.16 -0.23"}, "changes_of_bonds_with_those_moves": {"N#1–O#2": 1.64, "N#1–O#3": 0.36, "N#1–Ga#4": -0.71, "N#1–Zr#5": -0.16}, "isotopes_in_r²SCAN": [{"change": "¹⁵N in place of ¹⁴N at N#1", "wavenumber_cm⁻¹": 1222, "shift_cm⁻¹": -23.0}, {"change": "¹⁸O in place of ¹⁶O at O#2", "wavenumber_cm⁻¹": 1218, "shift_cm⁻¹": -26.8}], "by_method_cm⁻¹": {"r²SCAN": 1245, "HSE06": 1330, "PBEsol": 1218, "RPBE": 1198}, "methods'_range_as_%_of_their_mean": 10.5}, {"r²SCAN_wavenumber_cm⁻¹": 992, "degeneracy": 1, "lies": "23% above the host's phonon bands", "motion": "It mainly stretches O#3–N#1.", "shares_of_its_kinetic_energy": {"N#1": 0.61, "O#3": 0.29, "O#2": 0.06}, "moves_for_a_longest_of_1": {"N#1": "0.14 0.19 0.97", "O#2": "0.04 0.12 -0.27", "O#3": "-0.05 -0.32 -0.56"}, "changes_of_bonds_with_those_moves": {"N#1–O#2": -0.75, "N#1–O#3": 1.63, "N#1–Ga#4": -0.43, "N#1–Zr#5": 0.75}, "isotopes_in_r²SCAN": [{"change": "¹⁵N in place of ¹⁴N at N#1", "wavenumber_cm⁻¹": 971, "shift_cm⁻¹": -20.2}, {"change": "¹⁸O in place of ¹⁶O at O#3", "wavenumber_cm⁻¹": 975, "shift_cm⁻¹": -16.2}], "by_method_cm⁻¹": {"r²SCAN": 992, "HSE06": 1095, "PBEsol": 999, "RPBE": 953}, "methods'_range_as_%_of_their_mean": 14.1}], "light_atoms_in_r²SCAN": [{"atom": "N#1", "neighbours_Å": {"O#2": 1.299, "O#3": 1.36, "Ga#4": 1.935, "Zr#5": 2.767}, "principal_axes": [{"axis": "0.53 0.84 -0.12", "force_constant_eV/Å²": 50.4, "own_wavenumber_cm⁻¹": 989, "quartiles_cm⁻¹": [630, 1240, 1240]}, {"axis": "-0.11 -0.07 -0.99", "force_constant_eV/Å²": 32.9, "own_wavenumber_cm⁻¹": 800, "quartiles_cm⁻¹": [270, 990, 990]}, {"axis": "0.84 -0.54 -0.05", "force_constant_eV/Å²": 9.16, "own_wavenumber_cm⁻¹": 422, "quartiles_cm⁻¹": [300, 430, 460]}]}], "bonds_by_method_Å": {"N#1–O#2": {"r²SCAN": 1.299, "HSE06": 1.287, "PBEsol": 1.302, "RPBE": 1.309}}, "host_crystal": {"primitive_cell_Å": ["5.1534 0.0000 -0.0098", "0.0000 5.2249 0.0000", "-0.8617 0.0000 5.2606"], "supercell_matrices": {"72 sites": [[-1, 1, 1], [-1, -1, 1], [1, 0, 2]]}}, "run_times": ["r²SCAN relaxation, force constants and local modes, in VASP, in the small cell (72 atoms): 4,154 s on 16 vCPUs (Intel Xeon).", "HSE06 relaxation and displacements, in VASP, in the small cell (72 atoms): 5,979 s on 32 vCPUs (Intel Xeon).", "PBEsol relaxation and displacements, in VASP, in the small cell (72 atoms): 918 s on 16 vCPUs (AMD EPYC).", "RPBE relaxation and displacements, in VASP, in the small cell (72 atoms): 914 s on 16 vCPUs (AMD EPYC).", "r²SCAN single point at another spin, in VASP, in the small cell (72 atoms): 197 s on 16 vCPUs (AMD EPYC)."]}